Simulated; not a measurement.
{"formula": "Rh3PdZn4", "space_group": "I4/mmm", "property": "plasma frequency and Fermi velocity", "method": {"name": "r²SCAN", "program": "The DFT code and BoltzTraP2 26.3.1", "known_error": "In our tests on 28 metals, its plasma frequencies missed the measured ones by 13% in the median and were mostly too high, most of all in the magnets Fe and FeSn, at 1.7 and 2.6 times the measured."}, "notes": ["BoltzTraP2 interpolated the bands from 3053 irreducible k-points. The sums over the Fermi surface are at 300 K, without spin–orbit coupling. The plasma frequency is Drude's, unscreened. All electrons are taken to have one mean free path λ, which isn't calculated. Correlations that make electrons heavier are left out."], "values": {"plasma_frequency_eV": 5.14, "rms_fermi_velocity_1e5_m_per_s": 6.09, "resistivity_times_mean_free_path_1e-16_ohm_m2": 12.3, "lowest_plasma_frequency_eV": 4.75, "highest_plasma_frequency_eV": 5.33, "resistivity_times_mean_free_path_along_best_axis_1e-16_ohm_m2": 11.6, "resistivity_times_mean_free_path_along_worst_axis_1e-16_ohm_m2": 14.1}, "structure": {"cell": {"a": 4.237, "c": 11.954}, "sites": [["Rh", "2a", 0, 0, 0], ["Rh", "4e", 0, 0, 0.2496], ["Pd", "2b", 0, 0, 0.5], ["Zn", "8g", 0, 0.5, 0.1266]], "relaxed_in": "r²SCAN", "starting_structure": "a guess, made by putting other elements into another crystal's structure, and relaxing or resizing it with learned potentials"}, "ground_state": {"method": "r²SCAN", "program": "dft", "energy_above_hull_meV_per_atom": 0, "magnetic_order": "none"}, "notes_on_the_results": {"notes": ["The plasma frequency is 5.33 eV in the ab plane and 4.75 along c, with a root mean square of 5.14. On their own k-mesh, these sums have 0.37 states per eV and atom at the Fermi level.", "The resistivity times λ is 11.6 × 10⁻¹⁶ Ω m² in the ab plane and 14.1 along c, with a harmonic mean of 12.3."]}, "run_times": {"this_property": ["r²SCAN single point with band energies, 2 runs (8 atoms, 400 k-points): 12 s (bands at 87 k-points) and 17 s (bands at 180 k-points) on 4 vCPUs (AMD EPYC).", "r²SCAN single point with band energies, 8 runs (8 atoms, 400 k-points): from 10 s (bands at 320 k-points) to 20 s (bands at 1,527 k-points) on 16 vCPUs (AMD EPYC), summing to 1.9 min.", "BoltzTraP2, band interpolation and Boltzmann transport, 5 runs (8 atoms, 8 bands): from 19 s (180 irreducible k-points) to 1.8 min (3,053 irreducible k-points) on 4 vCPUs (AMD EPYC), summing to 3.3 min.", "Together these used 46 vCPU-minutes."]}}